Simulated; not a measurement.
{"formula": "V2Ni3Ru3", "space_group": "Pmmm", "property": "orbital make-up of the electronic states", "method": {"name": "r²SCAN, with Löwdin's projections of the states", "program": "our DFT code", "known_error": "In our tests on 61 crystals, our DFT code and VASP agreed within 0.05 eV on a centre and 1 point on a share nine times in ten, but another choice of orbitals often changes a share by 10 to 60% of itself, and typically moves a centre by 0.1 eV, or by 0.3 for an early metal's d and 0.7 for a metal's p."}, "notes": ["Our DFT code projects the states on free atoms' orbitals, made orthogonal by Löwdin's method, and our own script averages over energy, so counts and shares are approximate.", "A shell's centre is the mean energy of the middle 80% of its filled states, over all its element's atoms, and its marks are the means around their 10% and 90% points. Its count includes its share of the bonds, so a formally empty shell has one too.", "Energies are from the Fermi level, and states are counted down to −12 eV, or −17 for V 3d. A shell may have gaps between its marks, so its centre is a mean and needn't be a level. Weight in a distant band can pull a mark far out, and the centre too.", "Densities of states are of both spins, and are converged to about 5%, except beside narrow peaks and in dips. Those at the Fermi level are averaged over about 0.1 eV, so beside a steep edge they take in its tail.", "The rest of the states lies in shells that aren't named, such as most elements' outer s, or in no orbital, as between the atoms. Most metals' empty p shells aren't projected on, so their neighbours' counts and shares take in part of that weight."], "caution": "The crystal's structure or ground state is in some doubt; see the notes after the results.", "values": {"filled_shells": {"V 3d": {"electrons_per_atom": 3.9, "centre_eV": -2.51, "lower_mark_eV": -4.9, "upper_mark_eV": -0.6}, "Ni 3d": {"electrons_per_atom": 8.7, "centre_eV": -2.3, "lower_mark_eV": -4.2, "upper_mark_eV": -0.9}, "Ru 4d": {"electrons_per_atom": 7.3, "centre_eV": -3.13, "lower_mark_eV": -5.2, "upper_mark_eV": -0.8}}, "states_at_the_fermi_level_per_eV_per_atom": 0.67, "mean_states_per_eV_per_atom_in_ranges_from_the_fermi_level": {"−1.5 to 0 eV": 1.26, "−0.3 to 0 eV": 0.83, "0 to 0.3 eV": 0.76, "0 to 1.5 eV": 1.12}, "shares_at_the_fermi_level_percent": {"Ru 4d": 39, "Ni 3d": 32, "V 3d": 19, "the rest": 9}, "states_at_the_fermi_level_per_eV_per_atom_of_its_element": {"V 3d": 0.51, "Ni 3d": 0.57, "Ru 4d": 0.7}}, "structure": {"cell": {"a": 3.672, "b": 3.768, "c": 7.037}, "sites": [["V", "2q", 0, 0, 0.2472], ["Ni", "1e", 0, 0.5, 0], ["Ni", "2t", 0.5, 0.5, 0.2442], ["Ru", "1b", 0.5, 0, 0], ["Ru", "1d", 0.5, 0, 0.5], ["Ru", "1g", 0, 0.5, 0.5]], "relaxed_in": "r²SCAN", "starting_structure": "a guess, made by putting other elements into a known structure and scaling its cell"}, "ground_state": {"method": "r²SCAN", "program": "our DFT code", "energy_above_hull_meV_per_atom": 23, "magnetic_order": "antiferromagnetic", "kind_of_order_is_decided_in_this_method": false}, "notes_on_the_results": {"notes": ["Within 1.5 eV of the Fermi level the density of states, per eV and atom and averaged over about 0.1 eV, is highest (1.93) at −1.35 eV. Within 1.5 eV of the Fermi level it is lowest (0.67) at the Fermi level.", "The remaining notes are on the crystal's structure and ground state.", "The magnetic order is undecided, since the lowest states are too close to rank with confidence. DFT often gives a metal weak moments that the real one lacks, so this one's may not be real."]}, "run_times": {"this_property": ["Our DFT code, r²SCAN single point with density of states (16 atoms, 300 k-points, 1,530-point k-mesh for the density of states, spin-polarised): 78 s on 16 vCPUs (AMD EPYC)."]}}